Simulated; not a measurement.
{"material": "P6₃mc CdS(10-10) on I-42d AgAlSe₂(101)", "family": "junctions of semiconductors and insulators", "design": {"substrate": "AgAlSe2", "film": "CdS", "fit": 1}, "method": "One abrupt interface between two stoichiometric slabs in vacuum, at 0 K, with the film strained to the substrate. Indices are on the axes of each space group's standard setting. Each crystal was relaxed beforehand in r²SCAN+rVV10 in VASP. The learned potential PET-MAD ranked its faces and endings, and with D3 chose the arrangement, and but for magnetic metals and some other magnets set the film's thinning and inner displacements and each slab's far face, which DFT holds as they are. r²SCAN+rVV10 in our DFT code (PAW, 480 eV, dipole correction) relaxed up to 6 Å on each side of the interface, and the same atoms of each slab alone, for up to three pairs of endings. The values are those of the pair with the highest work of separation less the cost of its two cuts, which is the potential's less what the bare slabs gain in DFT. Band edges are those of the unstrained bulk crystals in HSE06, plus any spin–orbit shift from r²SCAN in VASP, lined up by the atoms' potentials in each slab's middle, and followed to the interface along any field there.", "check_against_measurements": {"summary": "The valence offsets were compared with published measurements on 103 pairs, whatever face was measured, and the conduction offsets on 40, many of them derived from measured gaps. They were 0.91 and 0.93 eV off (root mean square). Half of the valence offsets were within 0.38 eV, but 19 missed by over 1 eV, and the worst by 3.9 eV. Sorted afterwards, those with a face that is said to be made neutral by a partly filled plane, or with a warning of a field, did no better than predicting no change, and those with a gap of over 6 eV were about 1.2 eV off. The work and the dipole are unchecked. About a fifth of the library was added after this comparison: most of its magnets, ordered alloys and semimetals, every crystal of over 24 atoms, and those with Pr, Nd or a noble gas.", "properties": {"valence offset": {"bar": "missed, with a mean error in a change of 0.92 eV, against a bar of 0.35 and 1.76 for predicting no change", "least_change_taken_as_resolved": "0.95 eV"}, "conduction offset": {"bar": "missed, with a mean error in a change of 0.70 eV, against a bar of 0.35 and 1.42 for predicting no change", "least_change_taken_as_resolved": "0.95 eV"}}}, "known_limit": "Our DFT code often warns that a k-mesh, which is shifted off Γ, lacks the crystal's symmetry. For 107 bulk crystals with that warning, the HSE06 gaps were within 0.1 eV of VASP's. Its effect on the slabs is untested.", "warnings": ["Nothing tests how far the two crystals would react in time, or whether this interface could be grown. Other faces, endings or oxygen contents can give very different values."], "caution": "Some of these results are doubtful; see the notes after them.", "substrate": {"formula": "AgAlSe2", "space_group": "I-42d", "lattice_lengths_A": [5.976, 5.976, 10.875], "face": "(101)", "cells_in_the_ending": 1, "outer_planes_before_relaxing": "Ag, Se at 0.7 Å, Ag at 1.3 Å, Se at 2.2 Å", "on_the_relaxed_bare_face": "each element's outermost atom lies at a depth of 0.0 Å for Se, 0.6 Å for Ag and 2.1 Å for Al", "hse06_gap_eV": 2.31, "r2scan_rvv10_gap_without_spin_orbit_coupling_eV": 1.78, "spin_orbit_coupling_included": true, "bare_ionisation_energy_eV": 6.17, "bare_electron_affinity_eV": 3.85}, "film": {"formula": "CdS", "space_group": "P6_3mc", "lattice_lengths_A": [4.149, 4.149, 6.761], "face": "(10-10)", "cells_in_the_ending": 1, "outer_planes_before_relaxing": "CdS, CdS at 1.2 Å", "on_the_relaxed_bare_face": "each element's outermost atom lies at a depth of 0.0 Å for S and 0.8 Å for Cd", "note": "The lattice lengths are the unstrained crystal's, and the bare levels the strained film's.", "hse06_gap_eV": 2.19, "r2scan_rvv10_gap_without_spin_orbit_coupling_eV": 1.59, "spin_orbit_coupling_included": true, "bare_ionisation_energy_eV": 6.76, "bare_electron_affinity_eV": 4.57}, "fit": "4 cells of CdS(10-10) on 3 of AgAlSe₂(101), with [0001] along [11-1], in 111.2 Å² and 192 atoms; the film is strained by +3.1% and −3.9% in the plane and +0.5% along its normal", "values": {"valence_offset_eV": -0.31, "conduction_offset_eV": -0.43, "work_of_separation_J_per_m2": 0.47, "shortest_distance_across_A": 2.44, "interface_dipole_eV": 0.28, "alignment": "staggered (type II), with the lower conduction edge in CdS and the higher valence edge in AgAlSe₂"}, "standard_errors": {}, "definitions": {"valence_offset_eV": "The film's valence edge less the substrate's.", "conduction_offset_eV": "The film's conduction edge less the substrate's.", "work_of_separation_J_per_m2": "The energy to part the interface into two relaxed slabs, with the film still strained.", "shortest_distance_across_A": "The shortest distance between an atom of the substrate and one of the film.", "interface_dipole_eV": "How far joining raises the film's levels against the substrate's, from where a common vacuum level puts them."}, "search": ["the learned potential PET-MAD, with D3's dispersion, relaxed 32 placings of 2 pairs of endings, and has a work of separation of 0.48 J/m² for this one", "AgAlSe₂ ends, before relaxing and in one cell of its face, in Ag, Se at 0.7 Å, Ag at 1.3 Å, Se at 2.2 Å", "CdS ends, before relaxing and in one cell of its face, in CdS, CdS at 1.2 Å"], "other_endings": ["in the same DFT with AgAlSe₂ ending in Se, Al at 0.5 Å, Se at 1.1 Å, Al at 1.8 Å, which ranks 0.03 J/m² behind: valence offset −0.56 eV, conduction offset −0.68 eV, dipole −0.20 eV and work of separation 0.44 J/m², with a bare ionisation energy of 6.39 eV for AgAlSe₂ and S–Al nearest across (its joined cell's furthest atom, of Al, moved 1.09 Å)"], "bonding": "shortest distance across 2.44 Å (S–Ag, the film's atom first); contacts within 1.17 times their covalent radii and 0.7 Å of both atoms' shortest: S–Ag 3.6 per nm² at 2.44–2.53 Å, Cd–Se 2.7 per nm² at 2.73–2.83 Å, Cd–Ag 1.8 per nm² at 2.99–3.09 Å", "structure": {"cell_A": [[-2.988, 6.205, 0.0], [-14.94, -6.205, 0.0], [0.0, 0.0, 56.0]], "symbols": "Se Al Se Al Se Ag Se Ag Se Al Se Al Se Ag Se Ag Se Al Se Al Se Ag Se Ag Se Al Se Al Se Ag Se Ag Se Al Se Al Se Ag Se Ag Se Al Se Al Se Ag Se Ag Se Al Se Al Se Ag Se Ag Se Al Se Al Se Ag Se Ag Se Al Se Al Se Ag Se Ag Se Al Se Al Se Ag Se Ag Se Al Se Al Se Ag Se Ag Se Al Se Al Se Ag Se Ag Cd S Cd S Cd S Cd S Cd S Cd S Cd S Cd S Cd S Cd S Cd S Cd S Cd S Cd S Cd S Cd S Cd S Cd S Cd S Cd S Cd S Cd S Cd S Cd S Cd S Cd S Cd S Cd S Cd S Cd S Cd S Cd S Cd S Cd S Cd S Cd S Cd S Cd S Cd S Cd S Cd S Cd S Cd S Cd S Cd S Cd S Cd S Cd S", "substrate_atoms": 96, "positions_from_the_learned_potential_A": [[-10.37, 0.53, 7.43], [-9.34, 2.25, 8.54], [-4.32, 4.37, 8.25], [-5.95, -0.06, 9.09], [-7.33, 1.89, 9.68], [-5.8, 3.98, 10.38], [-4.71, -0.51, 11.11], [-8.95, 1.4, 11.7], [-4.48, 3.41, 12.6], [-5.98, -0.99, 13.06], [-7.25, 0.92, 13.72], [-5.98, 2.83, 14.37], [-4.48, -1.57, 14.84], [-8.96, 0.45, 15.68], [-10.68, 2.36, 16.34], [-5.98, -1.93, 16.99], [-7.47, 0.08, 17.84], [-5.98, 1.89, 18.3], [-7.25, 3.8, 18.95], [-2.99, -0.5, 19.61], [-10.46, 1.31, 20.07], [-8.96, 3.33, 20.92], [-4.7, 5.24, 21.57], [-5.86, 0.83, 22.27], [-7.48, 2.83, 23.06], [-5.98, 4.64, 23.53], [-10.38, 0.67, 24.32], [-9.01, 2.65, 24.87], [-4.4, 3.97, 25.23], [-11.59, -0.04, 26.55], [-8.28, 2.55, 27.08], [-5.73, 2.87, 27.19], [-4.39, 0.53, 7.43], [-3.36, 2.25, 8.54], [-13.28, -1.84, 8.25], [-2.96, 6.14, 9.09], [-1.35, 1.89, 9.68], [-14.77, -2.23, 10.38], [-16.66, -0.51, 11.11], [-2.98, 1.4, 11.7], [-13.45, -2.8, 12.6], [-2.99, 5.21, 13.06], [-1.28, 0.92, 13.72], [-14.94, -3.37, 14.37], [-16.43, -1.57, 14.84], [-2.99, 0.45, 15.68], [-4.7, 2.36, 16.34], [-2.99, 4.27, 16.99], [-1.49, 0.08, 17.84], [-14.94, -4.32, 18.3], [-16.22, -2.41, 18.95], [-14.94, -0.5, 19.61], [-4.48, 1.31, 20.07], [-2.99, 3.33, 20.92], [-13.66, -0.97, 21.57], [-14.89, -5.33, 22.27], [-1.48, 2.86, 23.06], [-14.87, -1.59, 23.53], [-4.36, 0.21, 24.29], [-2.98, 2.07, 24.82], [-13.29, -2.0, 25.29], [-7.79, -0.13, 27.25], [-1.92, 1.33, 26.8], [-15.0, -3.13, 26.78], [-16.35, 0.53, 7.43], [-12.33, -3.95, 8.54], [-7.31, -1.84, 8.25], [-11.92, -0.06, 9.09], [-13.3, 1.89, 9.68], [-8.79, -2.23, 10.38], [-10.68, -0.51, 11.11], [-11.94, -4.8, 11.7], [-7.47, -2.8, 12.6], [-11.95, -0.99, 13.06], [-13.23, 0.92, 13.72], [-8.96, -3.37, 14.37], [-10.46, -1.57, 14.84], [-14.94, 0.45, 15.68], [-13.66, -3.85, 16.34], [-11.95, -1.93, 16.99], [-13.45, 0.08, 17.84], [-11.95, 1.89, 18.3], [-10.24, -2.41, 18.95], [-8.96, -0.5, 19.61], [-13.45, -4.89, 20.07], [-11.95, -2.88, 20.92], [-7.69, -0.97, 21.57], [-11.98, 0.98, 22.22], [-10.43, -3.14, 23.06], [-9.1, -1.19, 23.47], [-16.02, 0.43, 24.09], [-11.83, -3.84, 24.87], [-7.39, -1.51, 25.12], [-0.15, 0.12, 25.49], [-13.79, 1.6, 26.87], [-9.04, -2.94, 26.37], [-8.37, 1.85, 47.79], [-6.39, -2.32, 48.57], [-8.53, -2.43, 47.29], [-9.74, -0.13, 47.12], [-6.33, 2.23, 44.72], [-4.49, -1.71, 44.85], [-6.68, -1.7, 43.57], [-7.83, 0.57, 43.55], [-8.17, 1.4, 41.18], [-6.33, -2.53, 41.2], [-8.55, -2.48, 39.96], [-9.7, -0.2, 39.94], [-6.31, 2.18, 37.56], [-4.47, -1.75, 37.58], [-6.68, -1.7, 36.35], [-7.83, 0.57, 36.33], [-8.17, 1.4, 33.95], [-6.33, -2.53, 33.97], [-8.52, -2.52, 32.67], [-9.7, -0.26, 32.78], [-6.32, 2.08, 30.47], [-4.31, -1.75, 30.31], [-6.48, -2.15, 29.09], [-7.63, 0.08, 29.67], [-4.63, 3.4, 47.79], [-2.66, -0.77, 48.57], [-4.8, -0.88, 47.29], [-6.0, 1.42, 47.12], [-2.59, 3.78, 44.72], [-0.75, -0.16, 44.85], [-2.95, -0.15, 43.57], [-4.09, 2.12, 43.55], [-4.44, 2.95, 41.18], [-2.6, -0.98, 41.2], [-4.81, -0.92, 39.96], [-5.96, 1.35, 39.94], [-2.57, 3.73, 37.56], [-0.73, -0.2, 37.58], [-2.95, -0.15, 36.35], [-4.09, 2.12, 36.33], [-4.44, 2.95, 33.95], [-2.6, -0.98, 33.97], [-4.8, -0.97, 32.69], [-5.93, 1.3, 32.83], [-2.61, 3.78, 30.3], [-0.78, -0.13, 30.35], [-3.01, 0.13, 29.18], [-4.25, 2.29, 29.12], [-15.84, -1.26, 47.79], [-13.86, -5.43, 48.57], [-1.06, 0.67, 47.29], [-2.27, 2.97, 47.12], [-13.8, -0.87, 44.72], [-11.96, -4.81, 44.85], [-14.15, -4.8, 43.57], [-15.3, -2.53, 43.55], [-15.64, -1.7, 41.18], [-13.8, -5.63, 41.2], [-1.08, 0.63, 39.96], [-2.23, 2.9, 39.94], [-13.78, -0.93, 37.56], [-11.94, -4.86, 37.58], [-14.15, -4.8, 36.35], [-15.3, -2.53, 36.33], [-15.64, -1.7, 33.95], [-13.8, -5.63, 33.97], [-1.11, 0.65, 32.78], [-2.24, 2.93, 32.68], [-13.67, -0.78, 30.29], [-11.93, -4.76, 30.47], [-14.26, -4.43, 29.72], [-15.32, -2.29, 29.16], [-12.1, 0.29, 47.79], [-10.13, -3.87, 48.57], [-12.27, -3.99, 47.29], [-13.47, -1.69, 47.12], [-10.06, 0.68, 44.72], [-8.22, -3.26, 44.85], [-10.42, -3.25, 43.57], [-11.56, -0.98, 43.55], [-11.91, -0.15, 41.18], [-10.07, -4.08, 41.2], [-12.28, -4.03, 39.96], [-13.43, -1.75, 39.94], [-10.04, 0.63, 37.56], [-8.2, -3.3, 37.58], [-10.42, -3.25, 36.35], [-11.56, -0.98, 36.33], [-11.91, -0.15, 33.95], [-10.07, -4.08, 33.97], [-12.3, -3.95, 32.84], [-13.45, -1.7, 32.67], [-10.03, 0.43, 30.36], [-11.22, 2.7, 30.32], [-10.47, -3.15, 29.16], [-11.55, -0.91, 28.89]], "relaxed_positions_A": [[-10.37, 0.53, 7.43], [-9.34, 2.25, 8.54], [-4.32, 4.37, 8.25], [-5.95, -0.06, 9.09], [-7.33, 1.89, 9.68], [-5.8, 3.98, 10.38], [-4.71, -0.51, 11.11], [-8.95, 1.4, 11.7], [-4.48, 3.41, 12.6], [-5.98, -0.99, 13.06], [-7.25, 0.92, 13.72], [-5.98, 2.83, 14.37], [-4.48, -1.57, 14.84], [-8.96, 0.45, 15.68], [-10.68, 2.36, 16.34], [-5.98, -1.93, 16.99], [-7.47, 0.08, 17.84], [-5.98, 1.89, 18.3], [-7.25, 3.8, 18.95], [-2.99, -0.5, 19.61], [-10.46, 1.31, 20.07], [-8.96, 3.33, 20.92], [-4.7, 5.24, 21.57], [-5.84, 0.82, 22.29], [-7.47, 2.83, 23.07], [-5.97, 4.64, 23.53], [-10.36, 0.68, 24.31], [-9.01, 2.65, 24.87], [-4.4, 3.95, 25.24], [-11.56, -0.01, 26.55], [-8.29, 2.5, 27.09], [-5.74, 2.89, 27.19], [-4.39, 0.53, 7.43], [-3.36, 2.25, 8.54], [-13.28, -1.84, 8.25], [-2.96, 6.14, 9.09], [-1.35, 1.89, 9.68], [-14.77, -2.23, 10.38], [-16.66, -0.51, 11.11], [-2.98, 1.4, 11.7], [-13.45, -2.8, 12.6], [-2.99, 5.21, 13.06], [-1.28, 0.92, 13.72], [-14.94, -3.37, 14.37], [-16.43, -1.57, 14.84], [-2.99, 0.45, 15.68], [-4.7, 2.36, 16.34], [-2.99, 4.27, 16.99], [-1.49, 0.08, 17.84], [-14.94, -4.32, 18.3], [-16.22, -2.41, 18.95], [-14.94, -0.5, 19.61], [-4.48, 1.31, 20.07], [-2.99, 3.33, 20.92], [-13.66, -0.97, 21.57], [-14.88, -5.33, 22.28], [-1.48, 2.87, 23.07], [-14.86, -1.59, 23.54], [-4.34, 0.21, 24.32], [-2.96, 2.07, 24.83], [-13.29, -1.99, 25.3], [-7.85, -0.18, 27.28], [-1.89, 1.32, 26.81], [-14.97, -3.12, 26.81], [-16.35, 0.53, 7.43], [-12.33, -3.95, 8.54], [-7.31, -1.84, 8.25], [-11.92, -0.06, 9.09], [-13.3, 1.89, 9.68], [-8.79, -2.23, 10.38], [-10.68, -0.51, 11.11], [-11.94, -4.8, 11.7], [-7.47, -2.8, 12.6], [-11.95, -0.99, 13.06], [-13.23, 0.92, 13.72], [-8.96, -3.37, 14.37], [-10.46, -1.57, 14.84], [-14.94, 0.45, 15.68], [-13.66, -3.85, 16.34], [-11.95, -1.93, 16.99], [-13.45, 0.08, 17.84], [-11.95, 1.89, 18.3], [-10.24, -2.41, 18.95], [-8.96, -0.5, 19.61], [-13.45, -4.89, 20.07], [-11.95, -2.88, 20.92], [-7.69, -0.97, 21.57], [-11.99, 0.99, 22.21], [-10.42, -3.13, 23.07], [-9.1, -1.19, 23.47], [-16.01, 0.43, 24.1], [-11.83, -3.83, 24.88], [-7.39, -1.52, 25.13], [-0.12, 0.08, 25.52], [-13.8, 1.59, 26.88], [-9.0, -2.94, 26.45], [-8.37, 1.86, 47.79], [-6.4, -2.31, 48.57], [-8.54, -2.42, 47.29], [-9.74, -0.12, 47.12], [-6.33, 2.24, 44.72], [-4.49, -1.7, 44.85], [-6.69, -1.69, 43.57], [-7.83, 0.59, 43.55], [-8.18, 1.41, 41.18], [-6.34, -2.52, 41.2], [-8.55, -2.46, 39.96], [-9.7, -0.19, 39.94], [-6.31, 2.19, 37.57], [-4.47, -1.74, 37.59], [-6.69, -1.69, 36.35], [-7.83, 0.59, 36.33], [-8.18, 1.41, 33.95], [-6.34, -2.52, 33.97], [-8.52, -2.51, 32.67], [-9.7, -0.25, 32.78], [-6.33, 2.09, 30.46], [-4.31, -1.74, 30.3], [-6.49, -2.16, 29.07], [-7.64, 0.07, 29.7], [-4.64, 3.41, 47.79], [-2.66, -0.76, 48.57], [-4.8, -0.87, 47.29], [-6.01, 1.43, 47.12], [-2.6, 3.79, 44.72], [-0.76, -0.15, 44.85], [-2.95, -0.14, 43.57], [-4.1, 2.14, 43.55], [-4.45, 2.97, 41.18], [-2.6, -0.97, 41.2], [-4.82, -0.91, 39.96], [-5.97, 1.36, 39.94], [-2.58, 3.74, 37.57], [-0.74, -0.19, 37.59], [-2.95, -0.14, 36.35], [-4.1, 2.14, 36.33], [-4.45, 2.97, 33.95], [-2.6, -0.97, 33.97], [-4.81, -0.96, 32.68], [-5.94, 1.31, 32.83], [-2.63, 3.79, 30.3], [-0.79, -0.13, 30.35], [-3.01, 0.12, 29.12], [-4.26, 2.29, 29.12], [-15.84, -1.24, 47.79], [-13.87, -5.41, 48.57], [-1.07, 0.68, 47.29], [-2.27, 2.98, 47.12], [-13.8, -0.86, 44.72], [-11.96, -4.8, 44.85], [-14.16, -4.79, 43.57], [-15.3, -2.52, 43.55], [-15.65, -1.69, 41.18], [-13.81, -5.62, 41.2], [-1.08, 0.64, 39.96], [-2.23, 2.91, 39.94], [-13.78, -0.91, 37.57], [-11.94, -4.84, 37.59], [-14.16, -4.79, 36.35], [-15.3, -2.52, 36.33], [-15.65, -1.69, 33.95], [-13.81, -5.62, 33.97], [-1.11, 0.66, 32.77], [-2.24, 2.94, 32.69], [-13.67, -0.77, 30.29], [-11.94, -4.76, 30.47], [-14.27, -4.44, 29.69], [-15.32, -2.28, 29.17], [-12.11, 0.31, 47.79], [-10.13, -3.86, 48.57], [-12.27, -3.97, 47.29], [-13.48, -1.67, 47.12], [-10.07, 0.69, 44.72], [-8.23, -3.25, 44.85], [-10.42, -3.24, 43.57], [-11.57, -0.97, 43.55], [-11.92, -0.14, 41.18], [-10.07, -4.07, 41.2], [-12.29, -4.01, 39.96], [-13.44, -1.74, 39.94], [-10.05, 0.64, 37.57], [-8.21, -3.29, 37.59], [-10.42, -3.24, 36.35], [-11.57, -0.97, 36.33], [-11.92, -0.14, 33.95], [-10.07, -4.07, 33.97], [-12.3, -3.94, 32.84], [-13.45, -1.69, 32.68], [-10.04, 0.43, 30.36], [-11.22, 2.7, 30.33], [-10.48, -3.15, 29.16], [-11.56, -0.91, 28.88]], "largest_force_eV_per_A": 0.03}, "notes_on_the_results": {"warnings": ["The joined cell has rearranged, moving an atom of Ag in AgAlSe₂ by 2.2 Å, and another search could end elsewhere."]}, "run_times": ["structure search with the learned potential PET-MAD and D3 (192 atoms): 354 s on 16 vCPUs (AMD EPYC).", "r²SCAN+rVV10 potentials and edges of a bulk crystal in our DFT code, 2 runs (4 to 8 atoms): 5 to 6 s each on 16 vCPUs (AMD EPYC, Intel Xeon).", "HSE06 band edges of a bulk crystal in our DFT code, 2 runs (4 to 8 atoms): 9 to 23 s each on 16 vCPUs (AMD EPYC, Intel Xeon).", "r²SCAN+rVV10 relaxation of a slab in our DFT code, 5 runs (96 to 192 atoms): 72 to 618 s each on 16 vCPUs (AMD EPYC, Intel Xeon).", "r²SCAN+rVV10 single point of a slab in our DFT code, 5 runs (96 to 192 atoms): 114 to 424 s each on 16 vCPUs (AMD EPYC, Intel Xeon)."]}